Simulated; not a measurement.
{"property": "how strain changes a point defect's energies", "host": "α-quartz", "formula": "SiO2", "defect": "Se on a site of O", "symbol": "Se_O", "method": "Plane-wave PAW DFT, in a supercell of 144 sites with one k-point away from Γ, Gaussian smearing of 0.01 eV and no symmetry, at 0 K and without vibrations, dispersion or spin–orbit coupling. Each charge starts from its own lowest site, structure and spin, which a search of many sites, rebonded shapes and random moves had found in r²SCAN and HSE06, without strain. HSE06 relaxed the atoms to 0.005 eV/Å without strain, and to 0.01 at each strain of the series. DD-r²SCAN and r²SCAN each moved the atoms again, without strain. Each method has its own lattice and elastic constants, and its cutoff's middle is 510 eV in HSE06, 570 eV in DD-r²SCAN and 570 eV in r²SCAN. DD-r²SCAN is a dielectric-dependent global hybrid on r²SCAN, whose 41.7% of exact exchange is the inverse of r²SCAN's optical permittivity. G₀W₀ gives only the slope of the host's gap, on r²SCAN's orbitals and lattice and among 4×4×2 k-points, and warned that its gap or screening isn't converged. Each relaxed cell was searched for lower electronic states, with an open shell's net spin held. A strained one starts from the unstrained structure and magnetic order, so another form may come lower under strain. Dipoles come from the stress less the perfect supercell's, averaged over the defect's own symmetry. Charged formation energies have Kumagai and Oba's correction, with r²SCAN's static permittivity and its slope in the strain. Their dipoles take the band edge's own slope, in place of the program's estimated offset.", "known_error": "Against measurements, and as a share of their mean size, HSE06 missed the volumes of 12 dopants in Si, Ge, GaAs and diamond by 20% on average, the pressure shifts of 16 levels in Si, Ge, GaAs and InP by 19%, and the traceless dipoles of 6 defects in Si and diamond by 26%, with every clear sign right. Most of those levels' shifts are largely the band's own. No other host was checked, and so no oxide or nitride.", "definitions": "Strain and stress are positive in tension. The conventional cell's a lies along x and its b in the plane of x and y, and tensors are listed as xx, yy, zz, yz, xz and xy. The elastic dipole is minus the formation energy's slope in the strain, with the atoms' chemical potentials fixed. The relaxation volume is that energy's slope in the pressure, where 1 Å³ is 6.24 meV/GPa. It's the crystal's change of volume at a fixed number of sites. An atom's listed neighbours are only its nearest, and may leave out bonds that are over about a tenth longer. A charged defect's values depend on where its electrons go, and have the Fermi level tied to the valence band's top unless they name the conduction band. Where a strain splits either edge, dipoles and slopes take its mean, while the series takes the highest valence state and the lowest conduction one. Under biaxial strain the crystal is a film on the named plane with a free face, and under uniaxial stress a bar along the named direction with free sides, both by linear elasticity. Slopes are for the printed orientation under each equivalent plane or direction. The series takes at each sign the one that lowers the energy most, as if the defect could turn. Each charge is oriented and turned by itself, so the difference of two charges' printed slopes needn't be a level's. The values hold only for the printed form and its copies under the host's symmetry. Any form on an unlike site or along an unlike bond wasn't strained, though it can lie close in energy and have slopes of the other sign.", "notes": ["In this host relaxation volumes, and the slopes that follow from them, can depend on the supercell's size. In r²SCAN a larger supercell changed 5 of 14 tested states' relaxation volumes in this host by 12 to 26%.", "A charged state's volume from the pressure series' energies is rough in this host. A level that involves a strongly relaxed state can depend on the cell. ", "By the search it can also take the charge -2 and +2, at which it wasn't strained.", "All the methods share a supercell and k-point that needn't have the host's symmetry. Where an unpaired electron has nearly equal orbitals to choose from, that can pick one or turn the dipole."], "host_crystal": {"space_group": "P3_221", "a_b_c_Å": {"HSE06": [4.982, 4.982, 5.467], "DD-r²SCAN": [4.904, 4.904, 5.392], "r²SCAN": [4.919, 4.919, 5.416]}, "volume_per_atom_Å3": {"HSE06": 13.06, "DD-r²SCAN": 12.48, "r²SCAN": 12.61}, "bulk_modulus_GPa": {"HSE06": 32, "DD-r²SCAN": 36, "r²SCAN": 38}, "elastic_constants_in_HSE06_GPa": {"C11": 87, "C12": -3, "C13": 7, "C14": 20, "C24": -20, "C33": 94, "C44": 55, "C56": 20, "C66": 45}, "band_gap_eV": {"HSE06": 7.7, "DD-r²SCAN": 10.63, "r²SCAN": 6.61}, "gap_under_pressure_meV_per_GPa": {"HSE06": 105.0, "DD-r²SCAN": 129.0, "r²SCAN": 93.1, "G₀W₀": 77.2}, "dipole_to_add_per_unit_charge_for_the_conduction_band_in_HSE06_eV": [3.5, 3.5, 3.0, 0.0, 0.0, 0.0]}, "states": [{"charge": 1, "net_spin_μB": 1, "structure_in_HSE06": {"point_group_within_0.04_Å": "1", "in_words": "One Se lies between the sites, with 2 Si at 2.30 to 2.31 Å. A site of O, which in the perfect crystal has 2 neighbours at a mean 1.61 Å, is empty, with 2 Si at 1.98 to 2.00 Å from its middle. The host's other largest moves are O by 0.60 Å, O by 0.44 Å, O by 0.39 Å and Si by 0.39 Å. The largest moments, in μB, are 0.78 on Se.", "nearest_atoms_Å": ["Se 0.08 -0.35 0.09", "Si 1.26 0.92 -1.43", "Si -1.87 0.69 0.73", "O 1.35 -0.16 -2.59", "O -2.56 -0.57 1.38", "O -4.08 -0.56 3.46"]}, "Bader_charges_and_volumes_in_HSE06": "Se -0.64 e and 29.9 Å³; the perfect host's O -1.68 e and 18.2 Å³; the perfect host's Si +3.35 e and 2.7 Å³", "elastic_dipole_eV": {"HSE06": [7.4, 0.4, 3.9, 1.1, -3.0, -0.9], "DD-r²SCAN": [8.2, 1.2, 4.9, 0.6, -3.2, -1.1], "r²SCAN": [8.0, 1.5, 5.0, 0.2, -3.1, -1.0]}, "relaxation_volume_Å3": {"HSE06": 19.4, "DD-r²SCAN": 21.2, "r²SCAN": 20.2}, "relaxation_volume_with_the_Fermi_level_at_the_conduction_band_Å3": {"HSE06": 36.3, "DD-r²SCAN": 41.8, "r²SCAN": 35.2}, "slopes_of_the_formation_energy": {"meV_per_%_of_biaxial_strain": {"(0 0 1)": {"HSE06": -72, "DD-r²SCAN": -86, "r²SCAN": -83}}, "meV_per_%_of_strain_under_uniaxial_stress": {"[1 0 0]": {"HSE06": -67, "DD-r²SCAN": -74, "r²SCAN": -72}, "[1 1 0]": {"HSE06": -19, "DD-r²SCAN": -19, "r²SCAN": -15}, "[0 1 0]": {"HSE06": -17, "DD-r²SCAN": -17, "r²SCAN": -17}}}}, {"charge": 0, "net_spin_μB": 0, "structure_in_HSE06": {"point_group_within_0.1_Å": "1", "in_words": "One Se has 2 Si at 2.20 to 2.21 Å, and lies 0.69 Å from a site of O, which in the perfect crystal has 2 neighbours at a mean 1.61 Å. The host's other largest moves are O by 0.61 Å, O by 0.48 Å, O by 0.48 Å and Si by 0.34 Å.", "nearest_atoms_Å": ["Se 0.00 0.00 0.00", "Si -1.82 -1.04 -0.66", "Si 1.17 -1.25 1.40", "O -2.56 0.19 -1.38", "O 1.39 -0.27 2.66", "O -4.15 0.24 -3.40"]}, "Bader_charges_and_volumes_in_HSE06": "Se -1.31 e and 33.3 Å³", "elastic_dipole_eV": {"HSE06": [9.9, 2.6, 5.6, 1.8, 3.3, 1.0], "DD-r²SCAN": [10.9, 3.6, 6.6, 1.6, 3.3, 1.2], "r²SCAN": [10.8, 3.9, 6.9, 1.1, 3.3, 1.2]}, "relaxation_volume_Å3": {"HSE06": 30.3, "DD-r²SCAN": 31.6, "r²SCAN": 30.4}, "slopes_of_the_formation_energy": {"meV_per_%_of_biaxial_strain": {"(0 0 1)": {"HSE06": -116, "DD-r²SCAN": -135, "r²SCAN": -132}}, "meV_per_%_of_strain_under_uniaxial_stress": {"[1 0 0]": {"HSE06": -87, "DD-r²SCAN": -93, "r²SCAN": -91}, "[1 1 0]": {"HSE06": -38, "DD-r²SCAN": -40, "r²SCAN": -39}, "[0 1 0]": {"HSE06": -42, "DD-r²SCAN": -40, "r²SCAN": -35}}}}], "levels": [{"transition": "(+1/0)", "above_the_valence_band_eV": {"HSE06": 2.04, "DD-r²SCAN": 3.77, "r²SCAN": 1.3}, "growth_of_its_distance_from_the_valence_band_meV_per_GPa": {"HSE06": 68, "DD-r²SCAN": 65, "r²SCAN": 63}, "growth_of_its_distance_from_the_conduction_band_meV_per_GPa": {"HSE06": 37, "DD-r²SCAN": 64, "r²SCAN": 30}}], "agreement_of_the_methods": "Each of the defect's volumes and slopes has 3 methods. Of the 13 that aren't close to zero, they agree on every sign, and their range is a median 10% of the largest size. They agree on the order of the charges' volumes.", "series_in_HSE06": {"hydrostatic_pressure": {"volume_change_%": [-1.5, 0.0, 1.5], "pressure_GPa": [0.52, 0.0, -0.45], "band_gap_eV": [7.754, 7.702, 7.649], "charge_+1": {"change_in_formation_energy_meV": [60, 0, -52], "the_same_at_the_conduction_band_meV": [112, 0, -105], "mean_distance_from_Se_to_its_2_nearest_Si_Å": [2.298, 2.304, 2.309]}, "charge_0": {"change_in_formation_energy_meV": [94, 0, -88], "mean_distance_from_Se_to_its_2_nearest_Si_Å": [2.201, 2.206, 2.21]}, "(+1/0)_above_the_valence_band_eV": [2.078, 2.045, 2.008]}, "biaxial_strain_on_(0 0 1)": {"strain_%": [-2.0, -1.0, 0.0, 1.0, 2.0], "stress_GPa": [-1.82, -0.88, 0.0, 0.78, 1.53], "volume_change_per_unit_strain": 1.85, "band_gap_eV": [7.834, 7.768, 7.702, 7.633, 7.55], "rise_of_the_valence_top_beyond_its_mean_slope_meV": [-1, -1, 0, 4, 21], "charge_+1": {"change_in_formation_energy_meV": [154, 74, 0, -64, -105], "the_same_at_the_conduction_band_meV": [286, 140, 0, -133, -258], "mean_distance_from_Se_to_its_2_nearest_Si_Å": [2.289, 2.296, 2.304, 2.311, 2.318]}, "charge_0": {"change_in_formation_energy_meV": [247, 120, 0, -113, -218], "mean_distance_from_Se_to_its_2_nearest_Si_Å": [2.195, 2.2, 2.206, 2.211, 2.216]}, "(+1/0)_above_the_valence_band_eV": [2.138, 2.091, 2.045, 1.996, 1.932]}, "uniaxial_stress_along_[1 0 0]_unless_another_is_named": {"strain_%": [-1.0, 0.0, 1.0], "stress_GPa": [-0.8, 0.0, 0.8], "volume_change_per_unit_strain": 0.89, "band_gap_eV": [7.733, 7.702, 7.657], "rise_of_the_valence_top_beyond_its_mean_slope_meV": [0, 0, 13], "charge_+1": {"direction": ["[0 1 0]", null, "[1 0 0]"], "change_in_formation_energy_meV": [18, 0, -54], "the_same_at_the_conduction_band_meV": [48, 0, -99], "mean_distance_from_Se_to_its_2_nearest_Si_Å": [2.301, 2.304, 2.309]}, "charge_0": {"direction": ["[1 1 0]", null, "[1 0 0]"], "change_in_formation_energy_meV": [39, 0, -88], "mean_distance_from_Se_to_its_2_nearest_Si_Å": [2.203, 2.206, 2.21]}, "(+1/0)_above_the_valence_band_eV": [2.066, 2.045, 2.011]}}, "run_times": ["HSE06 relaxation and search for lower states of the perfect supercell, in the DFT code (144 atoms): 24 s on one H200.", "HSE06 relaxation and search for lower states, in the DFT code, 2 runs (144 atoms): 27 to 34 s each on one H100.", "HSE06 relaxations and searches for lower states under strain of the perfect supercell, in the DFT code, 2 runs (144 atoms): 36 to 37 s each on one H100.", "HSE06 relaxations and searches for lower states under strain of the perfect supercell, in the DFT code, 3 runs (144 atoms): 38 to 68 s each on one H200.", "HSE06 relaxations and searches for lower states under strain, in the DFT code, 2 runs (144 atoms): 148 to 225 s each on one H100.", "DD-r²SCAN relaxation and search for lower states of the perfect supercell, in the DFT code (144 atoms): 47 s on one H200.", "DD-r²SCAN relaxation and search for lower states, in the DFT code, 2 runs (144 atoms): 48 to 62 s each on one H100.", "r²SCAN relaxation and search for lower states of the perfect supercell, in the DFT code (144 atoms): 97 s on 8 vCPUs (AMD EPYC).", "r²SCAN relaxation and search for lower states, in the DFT code, 2 runs (144 atoms): 349 to 423 s each on 8 vCPUs (Intel Xeon)."]}